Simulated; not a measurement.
{"material": "P2₁3 RuSi(110) on P-4m2 AlGaAs₂(100) [zincblende (110)]", "family": "junctions of semiconductors and insulators", "design": {"substrate": "AlGaAs2", "film": "RuSi", "fit": 1}, "method": "One abrupt interface between two stoichiometric slabs in vacuum, at 0 K, with the film strained to the substrate. Indices are on the axes of each space group's standard setting. Each crystal was relaxed beforehand in r²SCAN+rVV10 in VASP. The learned potential PET-MAD ranked its faces and endings, and with D3 chose the arrangement, and but for magnetic metals and some other magnets set the film's thinning and inner displacements and each slab's far face, which DFT holds as they are. r²SCAN+rVV10 in our DFT code (PAW, 480 eV, dipole correction) relaxed up to 6 Å on each side of the interface, and the same atoms of each slab alone, for up to three pairs of endings. The values are those of the pair with the highest work of separation less the cost of its two cuts, which is the potential's less what the bare slabs gain in DFT. Band edges are those of the unstrained bulk crystals in HSE06, plus any spin–orbit shift from r²SCAN in VASP, lined up by the atoms' potentials in each slab's middle, and followed to the interface along any field there.", "check_against_measurements": {"summary": "The valence offsets were compared with published measurements on 103 pairs, whatever face was measured, and the conduction offsets on 40, many of them derived from measured gaps. They were 0.91 and 0.93 eV off (root mean square). Half of the valence offsets were within 0.38 eV, but 19 missed by over 1 eV, and the worst by 3.9 eV. Sorted afterwards, those with a face that is said to be made neutral by a partly filled plane, or with a warning of a field, did no better than predicting no change, and those with a gap of over 6 eV were about 1.2 eV off. The work and the dipole are unchecked. About a fifth of the library was added after this comparison: most of its magnets, ordered alloys and semimetals, every crystal of over 24 atoms, and those with Pr, Nd or a noble gas.", "properties": {"valence offset": {"bar": "missed, with a mean error in a change of 0.92 eV, against a bar of 0.35 and 1.76 for predicting no change", "least_change_taken_as_resolved": "0.95 eV"}, "conduction offset": {"bar": "missed, with a mean error in a change of 0.70 eV, against a bar of 0.35 and 1.42 for predicting no change", "least_change_taken_as_resolved": "0.95 eV"}}}, "warnings": ["Under this face, AlGaAs₂'s ordered cell has planes with unlike shares of Ga and Al, where a random alloy's are alike. So its bare levels and the values belong to this ordering and ending, and needn't be the alloy's.", "AlGaAs₂ is a small ordered cell, which stands for a crystal whose mixed atoms are usually disordered. Its gap and band edges may differ from a random one's by a few tenths of an eV.", "Nothing tests how far the two crystals would react in time, or whether this interface could be grown. Other faces, endings or oxygen contents can give very different values."], "caution": "Some of these results are doubtful; see the notes after them.", "substrate": {"formula": "AlGaAs2", "space_group": "P-4m2", "lattice_lengths_A": [3.996, 3.996, 5.672], "face": "(100)", "cells_in_the_ending": 1, "outer_planes_before_relaxing": "AlAs, GaAs at 2.0 Å", "on_the_relaxed_bare_face": "each element's outermost atom lies at a depth of 0.0 Å for As, 0.7 Å for Al and 2.1 Å for Ga", "hse06_gap_eV": 1.75, "r2scan_rvv10_gap_without_spin_orbit_coupling_eV": 1.46, "spin_orbit_coupling_included": true, "bare_ionisation_energy_eV": 5.41, "bare_electron_affinity_eV": 3.66}, "film": {"formula": "RuSi", "space_group": "P2_13", "lattice_lengths_A": [4.701, 4.701, 4.701], "face": "(110)", "cells_in_the_ending": 1, "outer_planes_before_relaxing": "Si, RuSi at 0.6 Å, Ru₂ at 1.4 Å, RuSi at 2.2 Å", "on_the_relaxed_bare_face": "each element's outermost atom lies at a depth of 0.0 Å for Si and 0.6 Å for Ru", "note": "The lattice lengths are the unstrained crystal's, and the bare levels the strained film's.", "hse06_gap_eV": 0.7, "r2scan_rvv10_gap_without_spin_orbit_coupling_eV": 0.3, "spin_orbit_coupling_included": true, "bare_ionisation_energy_eV": 5.18, "bare_electron_affinity_eV": 4.48}, "fit": "2 cells of RuSi(110) on 3 of AlGaAs₂(100), with [1-10] along [011], in 68.0 Å² and 184 atoms; the film is strained by +4.5% and +4.1% in the plane and −3.0% along its normal", "values": {"valence_offset_eV": 0.71, "conduction_offset_eV": -0.34, "work_of_separation_J_per_m2": 2.11, "shortest_distance_across_A": 2.35, "interface_dipole_eV": 0.48, "alignment": "straddling (type I), with the lower conduction edge in RuSi and the higher valence edge in RuSi"}, "standard_errors": {}, "definitions": {"valence_offset_eV": "The film's valence edge less the substrate's.", "conduction_offset_eV": "The film's conduction edge less the substrate's.", "work_of_separation_J_per_m2": "The energy to part the interface into two relaxed slabs, with the film still strained.", "shortest_distance_across_A": "The shortest distance between an atom of the substrate and one of the film.", "interface_dipole_eV": "How far joining raises the film's levels against the substrate's, from where a common vacuum level puts them."}, "search": ["the learned potential PET-MAD, with D3's dispersion, relaxed 32 placings of 2 pairs of endings, and has a work of separation of 2.13 J/m² for this one", "AlGaAs₂ ends, before relaxing and in one cell of its face, in AlAs, GaAs at 2.0 Å", "RuSi ends, before relaxing and in one cell of its face, in Si, RuSi at 0.6 Å, Ru₂ at 1.4 Å, RuSi at 2.2 Å", "AlGaAs₂'s indices are on its ordered cell's axes, and its (100) is the (110) face of its parent zincblende", "RuSi is chiral, and the search may have laid it in either hand"], "other_endings": ["in the same DFT with AlGaAs₂ ending in GaAs, AlAs at 2.0 Å, which ranks 0.20 J/m² behind: valence offset +0.54 eV, conduction offset −0.52 eV, dipole +0.19 eV and work of separation 1.90 J/m², with a bare ionisation energy of 5.52 eV for AlGaAs₂ and Si–As nearest across (its joined cell's furthest atom, of Ga, moved 1.60 Å; less sure, for next to no gap in the joined cell, states deep in a bare slab's gap and a rearranged joined cell)"], "bonding": "shortest distance across 2.35 Å (Si–As, the film's atom first); contacts within 1.17 times their covalent radii and 0.7 Å of both atoms' shortest: Si–As 4.4 per nm² at 2.35–2.63 Å, Ru–Al 8.8 per nm² at 2.48–3.00 Å, Si–Al 1.5 per nm² at 2.51 Å, Ru–As 5.9 per nm² at 2.61–2.80 Å", "structure": {"cell_A": [[3.996, 5.672, 0.0], [-7.992, 5.672, 0.0], [0.0, 0.0, 60.48]], "symbols": "Ga As Al As Ga As Al As Ga As Al As Ga As Al As Ga As Al As Ga As Al As Ga As Al As Ga As Al As Ga As Al As Ga As Al As Ga As Al As Ga As Al As Ga As Al As Ga As Al As Ga As Al As Ga As Al As Ga As Al As Ga As Al As Si Ru Si Ru Ru Ru Si Si Si Ru Si Ru Ru Ru Si Si Si Ru Si Ru Ru Ru Si Si Si Ru Si Ru Ru Ru Si Si Si Ru Si Ru Ru Ru Si Si Si Ru Si Ru Ru Ru Si Si Si Ru Si Ru Ru Ru Si Si Si Ru Si Ru Ru Ru Si Si Si Ru Si Ru Ru Ru Si Si Si Ru Si Ru Ru Ru Si Si Si Ru Si Ru Ru Ru Si Si Si Ru Si Ru Ru Ru Si Si Si Ru Si Ru Ru Ru Si Si Si Ru Si Ru Ru Ru Si Si", "substrate_atoms": 72, "positions_from_the_learned_potential_A": [[-4.0, 5.25, 8.26], [-2.0, 9.75, 7.56], [-2.0, 8.52, 9.7], [-4.0, 7.1, 9.81], [-3.99, 5.65, 11.81], [-2.0, 9.89, 11.77], [-2.0, 8.51, 13.79], [-4.0, 7.09, 13.79], [-4.0, 5.67, 15.79], [-2.0, 9.92, 15.79], [-2.0, 8.51, 17.79], [-4.0, 7.09, 17.79], [-4.0, 5.67, 19.78], [-2.0, 9.92, 19.78], [-2.0, 8.51, 21.78], [-4.0, 7.09, 21.78], [-4.0, 5.67, 23.78], [-2.0, 9.92, 23.78], [-2.02, 8.51, 25.77], [-4.01, 7.08, 25.83], [-4.05, 5.66, 27.85], [-2.0, 9.82, 27.85], [-1.86, 8.1, 29.75], [-4.11, 7.14, 29.94], [-4.0, 10.93, 8.26], [1.99, 4.08, 7.56], [2.0, 2.85, 9.7], [-0.0, 1.43, 9.81], [-3.99, 11.33, 11.81], [2.0, 4.22, 11.77], [2.0, 2.84, 13.79], [-0.0, 1.42, 13.79], [0.0, 0.0, 15.79], [2.0, 4.25, 15.79], [2.0, 2.84, 17.79], [-0.0, 1.42, 17.79], [0.0, 0.0, 19.78], [2.0, 4.25, 19.78], [2.0, 2.84, 21.78], [-0.0, 1.42, 21.78], [0.0, 0.0, 23.78], [2.0, 4.25, 23.78], [-5.99, 8.5, 25.78], [0.0, 1.42, 25.76], [-4.0, 11.26, 27.69], [2.01, 4.19, 27.81], [1.97, 3.16, 30.11], [0.04, 1.54, 29.52], [-0.0, 5.25, 8.26], [-2.0, 4.08, 7.56], [-2.0, 2.85, 9.7], [-0.0, 7.1, 9.81], [0.0, 5.65, 11.81], [-2.0, 4.22, 11.77], [-2.0, 2.84, 13.79], [-0.0, 7.09, 13.79], [-0.0, 5.67, 15.79], [-2.0, 4.25, 15.79], [-2.0, 2.84, 17.79], [-0.0, 7.09, 17.79], [-0.0, 5.67, 19.78], [-2.0, 4.25, 19.78], [-2.0, 2.84, 21.78], [-0.0, 7.09, 21.78], [-0.0, 5.67, 23.78], [-2.0, 4.25, 23.78], [-1.98, 2.88, 25.81], [0.02, 7.17, 25.68], [0.07, 5.63, 27.53], [-1.97, 4.36, 27.79], [-1.89, 3.24, 29.96], [0.45, 7.15, 29.41], [-7.51, 6.25, 52.92], [-5.94, 4.31, 52.38], [-4.28, 9.07, 52.18], [1.38, 4.35, 51.68], [-5.72, 7.17, 51.58], [3.85, 5.53, 50.82], [-0.11, 2.49, 51.09], [-2.38, 9.1, 50.26], [-5.48, 9.02, 49.84], [-4.12, 7.0, 49.24], [-6.43, 6.29, 49.27], [-0.65, 1.33, 48.46], [-3.62, 9.86, 48.41], [1.86, 2.75, 47.67], [1.85, 5.19, 47.65], [-4.46, 6.12, 47.07], [-7.41, 6.18, 46.62], [-2.13, 9.84, 46.02], [-4.43, 9.03, 46.04], [1.35, 4.15, 45.25], [-5.62, 7.02, 45.21], [3.86, 5.58, 44.45], [-0.15, 2.36, 44.42], [-2.47, 8.96, 43.85], [-5.42, 9.02, 43.39], [-4.13, 7.0, 42.79], [-6.43, 6.2, 42.82], [-0.65, 1.31, 42.03], [-3.62, 9.86, 41.99], [1.86, 2.75, 41.23], [1.85, 5.19, 41.2], [-4.46, 6.12, 40.63], [-7.41, 6.18, 40.17], [-2.13, 9.84, 39.57], [-4.43, 9.03, 39.6], [1.35, 4.15, 38.81], [-5.62, 7.02, 38.77], [3.86, 5.58, 38.0], [-0.15, 2.36, 37.98], [-2.47, 8.96, 37.4], [-5.42, 9.02, 36.95], [-4.13, 7.0, 36.35], [-6.43, 6.2, 36.37], [-0.67, 1.31, 35.58], [-3.65, 9.85, 35.58], [1.88, 2.67, 34.77], [1.83, 5.16, 34.76], [-4.44, 6.17, 34.2], [-7.41, 6.15, 33.77], [-2.16, 9.86, 33.24], [-4.39, 8.93, 33.08], [1.42, 4.04, 32.35], [-5.55, 6.84, 32.24], [3.9, 5.62, 31.55], [-0.12, 2.31, 31.84], [-6.03, 4.59, 31.01], [-3.52, 3.42, 52.92], [-1.95, 1.48, 52.38], [-0.28, 6.23, 52.18], [-2.62, 7.19, 51.68], [-1.72, 4.34, 51.58], [-0.15, 8.37, 50.82], [-4.1, 5.33, 51.09], [1.61, 6.26, 50.26], [-1.49, 6.19, 49.84], [-0.12, 4.16, 49.24], [-2.43, 3.45, 49.27], [-4.64, 4.17, 48.46], [0.37, 7.03, 48.41], [-2.14, 5.58, 47.67], [-2.15, 8.03, 47.65], [-0.47, 3.28, 47.07], [-3.42, 3.35, 46.62], [1.86, 7.0, 46.02], [-0.44, 6.2, 46.04], [-2.65, 6.98, 45.25], [-1.62, 4.18, 45.21], [-0.14, 8.42, 44.45], [-4.14, 5.19, 44.42], [1.53, 6.12, 43.85], [-1.42, 6.18, 43.39], [-0.14, 4.17, 42.79], [-2.43, 3.36, 42.82], [-4.65, 4.15, 42.03], [0.37, 7.02, 41.99], [-2.14, 5.58, 41.23], [-2.15, 8.03, 41.2], [-0.47, 3.28, 40.63], [-3.42, 3.35, 40.17], [1.86, 7.0, 39.57], [-0.44, 6.2, 39.6], [-2.65, 6.98, 38.81], [-1.62, 4.18, 38.77], [-0.14, 8.42, 38.0], [-4.14, 5.19, 37.98], [1.53, 6.12, 37.4], [-1.42, 6.18, 36.95], [-0.14, 4.17, 36.35], [-2.43, 3.36, 36.37], [-4.65, 4.16, 35.61], [0.36, 7.02, 35.55], [-2.13, 5.6, 34.75], [-2.16, 8.0, 34.75], [-0.43, 3.34, 34.2], [-3.43, 3.3, 33.76], [1.81, 6.98, 33.11], [-0.49, 6.21, 33.01], [-2.62, 7.13, 32.27], [-1.64, 4.13, 32.31], [-0.2, 8.6, 31.51], [-3.77, 5.19, 31.78], [1.53, 5.9, 31.05]], "relaxed_positions_A": [[-4.0, 5.25, 8.26], [-2.0, 9.75, 7.56], [-2.0, 8.52, 9.7], [-4.0, 7.1, 9.81], [-3.99, 5.65, 11.81], [-2.0, 9.89, 11.77], [-2.0, 8.51, 13.79], [-4.0, 7.09, 13.79], [-4.0, 5.67, 15.79], [-2.0, 9.92, 15.79], [-2.0, 8.51, 17.79], [-4.0, 7.09, 17.79], [-4.0, 5.67, 19.78], [-2.0, 9.92, 19.78], [-2.0, 8.51, 21.78], [-4.0, 7.09, 21.78], [-4.0, 5.67, 23.78], [-2.0, 9.92, 23.78], [-2.02, 8.49, 25.76], [-4.02, 7.05, 25.83], [-4.06, 5.65, 27.88], [-2.01, 9.78, 27.85], [-1.88, 8.1, 29.78], [-4.15, 7.12, 30.0], [-4.0, 10.93, 8.26], [1.99, 4.08, 7.56], [2.0, 2.85, 9.7], [-0.0, 1.43, 9.81], [-3.99, 11.33, 11.81], [2.0, 4.22, 11.77], [2.0, 2.84, 13.79], [0.0, 1.42, 13.79], [0.0, 0.0, 15.79], [2.0, 4.25, 15.79], [2.0, 2.84, 17.79], [0.0, 1.42, 17.79], [0.0, 0.0, 19.78], [2.0, 4.25, 19.78], [2.0, 2.84, 21.78], [0.0, 1.42, 21.78], [0.0, 0.0, 23.78], [2.0, 4.25, 23.78], [-5.99, 8.49, 25.78], [0.0, 1.41, 25.76], [-3.99, 11.25, 27.69], [2.01, 4.2, 27.81], [1.94, 3.15, 30.09], [0.02, 1.57, 29.49], [-0.0, 5.25, 8.26], [-2.0, 4.08, 7.56], [-2.0, 2.85, 9.7], [-0.0, 7.1, 9.81], [0.0, 5.65, 11.81], [-2.0, 4.22, 11.77], [-2.0, 2.84, 13.79], [0.0, 7.09, 13.79], [0.0, 5.67, 15.79], [-2.0, 4.25, 15.79], [-2.0, 2.84, 17.79], [0.0, 7.09, 17.79], [0.0, 5.67, 19.78], [-2.0, 4.25, 19.78], [-2.0, 2.84, 21.78], [0.0, 7.09, 21.78], [0.0, 5.67, 23.78], [-2.0, 4.25, 23.78], [-1.97, 2.89, 25.83], [0.02, 7.16, 25.68], [0.07, 5.66, 27.55], [-1.97, 4.38, 27.81], [-1.9, 3.24, 29.98], [0.42, 7.16, 29.45], [-7.53, 6.25, 52.97], [-5.96, 4.31, 52.43], [-4.29, 9.06, 52.24], [1.36, 4.35, 51.73], [-5.73, 7.17, 51.63], [3.84, 5.53, 50.88], [-0.12, 2.49, 51.15], [-2.4, 9.09, 50.32], [-5.5, 9.02, 49.89], [-4.13, 6.99, 49.3], [-6.44, 6.28, 49.33], [-0.66, 1.33, 48.52], [-3.64, 9.86, 48.47], [1.84, 2.74, 47.73], [1.84, 5.19, 47.7], [-4.48, 6.12, 47.13], [-7.43, 6.18, 46.67], [-2.15, 9.84, 46.07], [-4.45, 9.03, 46.1], [1.33, 4.14, 45.31], [-5.63, 7.02, 45.27], [3.84, 5.58, 44.5], [-0.16, 2.35, 44.48], [-2.48, 8.95, 43.91], [-5.43, 9.02, 43.45], [-4.15, 7.0, 42.85], [-6.44, 6.19, 42.87], [-0.67, 1.31, 42.09], [-3.64, 9.85, 42.05], [1.84, 2.74, 41.28], [1.84, 5.19, 41.26], [-4.48, 6.12, 40.68], [-7.43, 6.18, 40.23], [-2.15, 9.84, 39.62], [-4.45, 9.03, 39.65], [1.33, 4.14, 38.86], [-5.63, 7.02, 38.82], [3.84, 5.58, 38.06], [-0.16, 2.35, 38.03], [-2.48, 8.95, 37.46], [-5.43, 9.02, 37.0], [-4.15, 7.0, 36.4], [-6.44, 6.19, 36.43], [-0.67, 1.33, 35.62], [-3.65, 9.85, 35.63], [1.87, 2.7, 34.82], [1.84, 5.19, 34.79], [-4.47, 6.14, 34.26], [-7.41, 6.21, 33.8], [-2.16, 9.9, 33.3], [-4.37, 8.96, 33.13], [1.46, 4.03, 32.37], [-5.51, 6.88, 32.31], [3.93, 5.68, 31.57], [-0.11, 2.36, 31.84], [-6.05, 4.59, 31.06], [-3.53, 3.41, 52.97], [-1.96, 1.47, 52.43], [-0.3, 6.23, 52.24], [-2.63, 7.18, 51.73], [-1.73, 4.33, 51.63], [-0.16, 8.36, 50.88], [-4.12, 5.32, 51.15], [1.6, 6.26, 50.32], [-1.5, 6.18, 49.89], [-0.14, 4.16, 49.3], [-2.44, 3.45, 49.33], [-4.66, 4.16, 48.52], [0.36, 7.02, 48.47], [-2.15, 5.58, 47.73], [-2.16, 8.02, 47.7], [-0.48, 3.28, 47.13], [-3.43, 3.34, 46.67], [1.85, 7.0, 46.07], [-0.45, 6.19, 46.1], [-2.67, 6.98, 45.31], [-1.64, 4.18, 45.27], [-0.15, 8.42, 44.5], [-4.16, 5.19, 44.48], [1.52, 6.12, 43.91], [-1.43, 6.18, 43.45], [-0.15, 4.16, 42.85], [-2.45, 3.36, 42.87], [-4.66, 4.14, 42.09], [0.36, 7.02, 42.05], [-2.15, 5.58, 41.28], [-2.16, 8.02, 41.26], [-0.48, 3.28, 40.68], [-3.43, 3.34, 40.23], [1.85, 7.0, 39.62], [-0.45, 6.19, 39.65], [-2.67, 6.98, 38.86], [-1.64, 4.18, 38.82], [-0.15, 8.42, 38.06], [-4.16, 5.19, 38.03], [1.52, 6.12, 37.46], [-1.43, 6.18, 37.0], [-0.15, 4.16, 36.4], [-2.45, 3.36, 36.43], [-4.64, 4.15, 35.66], [0.35, 7.01, 35.6], [-2.14, 5.61, 34.8], [-2.17, 8.02, 34.79], [-0.43, 3.34, 34.24], [-3.41, 3.32, 33.8], [1.79, 6.98, 33.15], [-0.5, 6.2, 33.06], [-2.6, 7.15, 32.33], [-1.63, 4.14, 32.34], [-0.24, 8.63, 31.57], [-3.75, 5.21, 31.76], [1.56, 5.9, 31.06]], "largest_force_eV_per_A": 0.032}, "notes_on_the_results": {"warnings": ["Alone, the slab of RuSi has states deep in its gap, as a face that isn't fully reconstructed does. Its bare levels, the dipole and the work may therefore be far from a real surface's, and so may the line-up where the crystals hardly bond.", "The joined cell has next to no gap in r²SCAN, so the offsets depend on how the states there are filled.", "The joined cell has rearranged, moving an atom of Si in RuSi by 1.4 Å, and another search could end elsewhere."]}, "run_times": ["structure search with the learned potential PET-MAD and D3 (184 atoms): 314 s on 16 vCPUs (Intel Xeon).", "r²SCAN+rVV10 potentials and edges of a bulk crystal in our DFT code, 2 runs (4 to 8 atoms): 6 to 7 s each on 16 vCPUs (AMD EPYC, Intel Xeon).", "HSE06 band edges of a bulk crystal in our DFT code, 2 runs (4 to 8 atoms): 9 s each on 16 vCPUs (AMD EPYC).", "r²SCAN+rVV10 relaxation of a slab in our DFT code, 5 runs (72 to 184 atoms): 76 to 1,658 s each on 16 vCPUs (Intel Xeon).", "r²SCAN+rVV10 single point of a slab in our DFT code, 5 runs (72 to 184 atoms): 38 to 232 s each on 16 vCPUs (AMD EPYC, Intel Xeon)."]}